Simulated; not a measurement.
{"material": "Cmcm AgCuS(010) on Fm-3m NaCl(100)", "family": "junctions of semiconductors and insulators", "design": {"substrate": "NaCl", "film": "AgCuS", "fit": 1}, "method": "One abrupt interface between two stoichiometric slabs in vacuum, at 0 K, with the film strained to the substrate. Indices are on the axes of each space group's standard setting. Each crystal was relaxed beforehand in r²SCAN+rVV10 in VASP. The learned potential PET-MAD ranked its faces and endings, and with D3 chose the arrangement, and but for magnetic metals and some other magnets set the film's thinning and inner displacements and each slab's far face, which DFT holds as they are. r²SCAN+rVV10 in our DFT code (PAW, 480 eV, dipole correction) relaxed up to 6 Å on each side of the interface, and the same atoms of each slab alone, for up to three pairs of endings. The values are those of the pair with the highest work of separation less the cost of its two cuts, which is the potential's less what the bare slabs gain in DFT. Band edges are those of the unstrained bulk crystals in HSE06, plus any spin–orbit shift from r²SCAN in VASP, lined up by the atoms' potentials in each slab's middle, and followed to the interface along any field there.", "check_against_measurements": {"summary": "The valence offsets were compared with published measurements on 103 pairs, whatever face was measured, and the conduction offsets on 40, many of them derived from measured gaps. They were 0.91 and 0.93 eV off (root mean square). Half of the valence offsets were within 0.38 eV, but 19 missed by over 1 eV, and the worst by 3.9 eV. Sorted afterwards, those with a face that is said to be made neutral by a partly filled plane, or with a warning of a field, did no better than predicting no change, and those with a gap of over 6 eV were about 1.2 eV off. The work and the dipole are unchecked. About a fifth of the library was added after this comparison: most of its magnets, ordered alloys and semimetals, every crystal of over 24 atoms, and those with Pr, Nd or a noble gas.", "properties": {"valence offset": {"bar": "missed, with a mean error in a change of 0.92 eV, against a bar of 0.35 and 1.76 for predicting no change", "least_change_taken_as_resolved": "0.95 eV"}, "conduction offset": {"bar": "missed, with a mean error in a change of 0.70 eV, against a bar of 0.35 and 1.42 for predicting no change", "least_change_taken_as_resolved": "0.95 eV"}}}, "known_limit": "Our DFT code often warns that a k-mesh, which is shifted off Γ, lacks the crystal's symmetry. For 107 bulk crystals with that warning, the HSE06 gaps were within 0.1 eV of VASP's. Its effect on the slabs is untested.", "warnings": ["Nothing tests how far the two crystals would react in time, or whether this interface could be grown. Other faces, endings or oxygen contents can give very different values."], "substrate": {"formula": "NaCl", "space_group": "Fm-3m", "lattice_lengths_A": [5.551, 5.551, 5.551], "face": "(100)", "cells_in_the_ending": 1, "outer_planes_before_relaxing": "NaCl, NaCl at 2.8 Å", "on_the_relaxed_bare_face": "each element's outermost atom lies at a depth of 0.0 Å for Cl and 0.1 Å for Na", "hse06_gap_eV": 6.69, "r2scan_rvv10_gap_without_spin_orbit_coupling_eV": 6.02, "spin_orbit_coupling_included": false, "bare_ionisation_energy_eV": 7.54, "bare_electron_affinity_eV": 0.86}, "film": {"formula": "AgCuS", "space_group": "Cmcm", "lattice_lengths_A": [3.934, 6.718, 8.112], "face": "(010)", "cells_in_the_ending": 1, "outer_planes_before_relaxing": "S, Ag₂Cu at 1.3 Å, Cu at 1.6 Å, S at 2.7 Å", "on_the_relaxed_bare_face": "each element's outermost atom lies at a depth of 0.0 Å for S, 1.0 Å for Cu and 1.5 Å for Ag", "note": "The lattice lengths are the unstrained crystal's, and the bare levels the strained film's.", "hse06_gap_eV": 1.13, "r2scan_rvv10_gap_without_spin_orbit_coupling_eV": 0.47, "spin_orbit_coupling_included": true, "bare_ionisation_energy_eV": 5.8, "bare_electron_affinity_eV": 4.67}, "fit": "1 cell of AgCuS(010) on 2 of NaCl(100), with [100] along [011], in 30.8 Å² and 70 atoms; the film is strained by −0.2% and −3.2% in the plane and +1.4% along its normal", "values": {"valence_offset_eV": 1.87, "conduction_offset_eV": -3.69, "work_of_separation_J_per_m2": 0.24, "shortest_distance_across_A": 2.8, "interface_dipole_eV": 0.12, "alignment": "straddling (type I), with the lower conduction edge in AgCuS and the higher valence edge in AgCuS"}, "standard_errors": {}, "definitions": {"valence_offset_eV": "The film's valence edge less the substrate's.", "conduction_offset_eV": "The film's conduction edge less the substrate's.", "work_of_separation_J_per_m2": "The energy to part the interface into two relaxed slabs, with the film still strained.", "shortest_distance_across_A": "The shortest distance between an atom of the substrate and one of the film.", "interface_dipole_eV": "How far joining raises the film's levels against the substrate's, from where a common vacuum level puts them."}, "search": ["the learned potential PET-MAD, with D3's dispersion, relaxed 32 placings, and has a work of separation of 0.26 J/m² for this one", "NaCl ends, before relaxing and in one cell of its face, in NaCl, NaCl at 2.8 Å", "AgCuS ends, before relaxing and in one cell of its face, in S, Ag₂Cu at 1.3 Å, Cu at 1.6 Å, S at 2.7 Å"], "other_endings": [], "bonding": "shortest distance across 2.80 Å (S–Na, the film's atom first); contacts within 1.17 times their covalent radii and 0.7 Å of both atoms' shortest: S–Na 3.2 per nm² at 2.80 Å", "structure": {"cell_A": [[3.925, 0.0, 0.0], [0.0, 7.851, 0.0], [0.0, 0.0, 56.0]], "symbols": "Na Cl Na Cl Na Cl Na Cl Na Cl Na Cl Na Cl Na Cl Na Cl Na Cl Na Cl Na Cl Na Cl Na Cl S Cu Ag Ag Cu S S Cu Ag Ag Cu S S Cu Ag Ag Cu S S Cu Ag Ag Cu S S Cu Ag Ag Cu S S Cu Ag Ag Cu S S Cu Ag Ag Cu S", "substrate_atoms": 28, "positions_from_the_learned_potential_A": [[0.0, 3.92, 6.73], [1.97, 1.96, 6.63], [1.97, 1.97, 9.44], [0.0, 3.92, 9.47], [0.0, 0.0, 12.24], [1.96, 1.96, 12.24], [1.96, 1.96, 15.01], [3.93, 0.0, 15.01], [0.0, 0.0, 17.79], [1.96, 1.96, 17.79], [1.97, 1.96, 20.61], [0.0, 0.0, 20.54], [0.01, 7.84, 23.28], [1.97, 1.92, 23.41], [0.0, 7.85, 6.73], [1.97, 5.89, 6.63], [1.97, 5.89, 9.44], [0.0, 7.85, 9.47], [0.0, 3.93, 12.24], [1.96, 5.89, 12.24], [1.96, 5.89, 15.01], [3.93, 3.93, 15.01], [0.0, 3.93, 17.79], [1.96, 5.89, 17.79], [1.97, 5.89, 20.6], [0.01, 3.93, 20.55], [0.01, 3.92, 23.27], [1.97, 5.92, 23.38], [0.01, 0.04, 49.37], [1.97, 0.04, 48.31], [0.01, 1.95, 47.89], [0.01, 5.97, 47.9], [1.97, 3.95, 47.28], [0.0, 3.97, 46.5], [1.97, 0.04, 45.94], [0.0, 0.04, 44.83], [1.96, 1.97, 44.44], [1.96, 5.95, 44.46], [3.92, 3.96, 44.17], [1.96, 3.97, 43.06], [0.0, 0.04, 42.54], [1.96, 0.04, 41.41], [3.92, 2.0, 41.09], [0.0, 5.93, 41.1], [1.96, 3.96, 40.77], [0.0, 3.97, 39.65], [1.96, 0.04, 39.13], [0.0, 0.04, 38.01], [1.96, 2.0, 37.68], [1.96, 5.93, 37.69], [0.0, 3.96, 37.37], [1.96, 3.97, 36.24], [0.0, 0.04, 35.72], [1.96, 0.04, 34.6], [3.92, 2.0, 34.27], [0.0, 5.93, 34.28], [1.96, 3.96, 33.96], [0.0, 3.97, 32.84], [1.96, 0.04, 32.32], [3.92, 0.04, 31.21], [1.96, 2.03, 30.92], [1.96, 5.9, 30.92], [0.0, 3.97, 30.54], [1.96, 3.97, 29.43], [0.01, 0.05, 28.88], [1.97, 0.01, 28.09], [0.01, 2.01, 27.45], [0.01, 5.92, 27.46], [1.98, 3.97, 27.09], [0.01, 3.97, 26.05]], "relaxed_positions_A": [[0.0, 3.92, 6.73], [1.97, 1.96, 6.63], [1.97, 1.97, 9.44], [0.0, 3.92, 9.47], [0.0, 0.0, 12.24], [1.96, 1.96, 12.24], [1.96, 1.96, 15.01], [3.93, 0.0, 15.01], [0.0, 0.0, 17.79], [1.96, 1.96, 17.79], [1.97, 1.96, 20.59], [0.0, 0.0, 20.55], [0.0, 7.85, 23.27], [1.97, 1.92, 23.42], [0.0, 7.85, 6.73], [1.97, 5.89, 6.63], [1.97, 5.89, 9.44], [0.0, 7.85, 9.47], [0.0, 3.93, 12.24], [1.96, 5.89, 12.24], [1.96, 5.89, 15.01], [3.93, 3.93, 15.01], [0.0, 3.93, 17.79], [1.96, 5.89, 17.79], [1.97, 5.89, 20.59], [0.0, 3.92, 20.56], [0.0, 3.92, 23.27], [1.97, 5.93, 23.41], [0.01, 0.04, 49.37], [1.97, 0.04, 48.31], [0.01, 1.95, 47.89], [0.01, 5.97, 47.9], [1.97, 3.95, 47.28], [0.01, 3.96, 46.5], [1.97, 0.04, 45.94], [0.0, 0.04, 44.83], [1.96, 1.97, 44.44], [1.97, 5.95, 44.46], [3.93, 3.96, 44.16], [1.96, 3.97, 43.06], [0.0, 0.04, 42.53], [1.96, 0.04, 41.41], [3.93, 2.0, 41.09], [0.0, 5.93, 41.09], [1.96, 3.96, 40.77], [0.0, 3.97, 39.65], [1.96, 0.04, 39.13], [0.0, 0.04, 38.0], [1.96, 2.0, 37.68], [1.97, 5.93, 37.69], [0.0, 3.96, 37.36], [1.96, 3.97, 36.24], [0.0, 0.04, 35.72], [1.96, 0.04, 34.6], [3.93, 2.0, 34.27], [0.0, 5.93, 34.28], [1.96, 3.96, 33.96], [0.0, 3.97, 32.83], [1.96, 0.04, 32.31], [3.93, 0.04, 31.22], [1.97, 2.04, 30.93], [1.96, 5.89, 30.93], [0.0, 3.97, 30.53], [1.97, 3.96, 29.44], [0.01, 0.04, 28.9], [1.97, 0.02, 28.09], [0.01, 2.0, 27.45], [0.01, 5.93, 27.46], [1.97, 3.96, 27.09], [0.01, 3.96, 26.07]], "largest_force_eV_per_A": 0.025}, "run_times": ["structure search with the learned potential PET-MAD and D3 (70 atoms): 118 s on 16 vCPUs (AMD EPYC).", "r²SCAN+rVV10 potentials and edges of a bulk crystal in our DFT code, 2 runs (2 to 6 atoms): 4 to 9 s each on 16 vCPUs (AMD EPYC).", "HSE06 band edges of a bulk crystal in our DFT code, 2 runs (2 to 6 atoms): 5 to 13 s each on 16 vCPUs (AMD EPYC, Intel Xeon).", "r²SCAN+rVV10 relaxation of a slab in our DFT code, 3 runs (28 to 70 atoms): 20 to 92 s each on 16 vCPUs (Intel Xeon).", "r²SCAN+rVV10 single point of a slab in our DFT code, 3 runs (28 to 70 atoms): 22 to 117 s each on 16 vCPUs (Intel Xeon)."]}